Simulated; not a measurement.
{"material": "Pnma PtSi(011) on P3₁21 BaZnO₂(10-10)", "family": "metals on semiconductors and insulators", "design": {"substrate": "BaZnO2", "film": "PtSi", "fit": 1}, "method": "One abrupt interface between two stoichiometric slabs in vacuum, at 0 K, with the film strained to the substrate. Indices are on the axes of each space group's standard setting. Each crystal was relaxed beforehand in r²SCAN+rVV10 in VASP. The learned potential PET-MAD ranked its faces and endings, and with D3 chose the arrangement, and but for magnetic metals and some other magnets set the film's thinning and inner displacements and each slab's far face, which DFT holds as they are. r²SCAN+rVV10 in our DFT code (PAW, 480 eV, dipole correction) relaxed up to 6 Å on each side of the interface, and the same atoms of each slab alone, for up to three pairs of endings. The values are those of the pair with the highest work of separation less the cost of its two cuts, which is the potential's less what the bare slabs gain in DFT. Band edges are those of the unstrained bulk crystals in HSE06, plus any spin–orbit shift from r²SCAN in VASP, lined up by the atoms' potentials in each slab's middle, and followed to the interface along any field there.", "check_against_measurements": {"summary": "The barriers were compared with published measurements on 249 pairs, whatever face was measured and with a pair's two barriers related by its measured gap, and were 0.45 eV off for electrons and 0.53 for holes (root mean square), with the largest misses on wide gaps. Their differences between two substrates under one metal beat predicting none, though for electrons only narrowly without the gaps of over 5 eV, but those between two metals on one substrate didn't: they were 0.44 eV off against 0.38, though 70% of those measured at 0.2 eV or more had the right sign. The works were compared with those of 62 pairs, mostly from liquid drops on ceramics or glass and then raised by 28% (the median by which the solid metals' calculated surface energies exceed their liquids' measured surface tensions), and were 0.76 J/m² too high on average, most of all on nitrides, SiC and diamond, and their differences were worse than predicting none (1.04 against 0.54 J/m²). The dipole is unchecked. Where two metals' barriers were calculated to differ by 0.65 eV or more, the measured difference was typically a third of that, so a ranking of metals is the calculation's, and may not hold in real contacts. The 25 electron barriers that were calculated at 0.6 eV or less, with 1.5 eV or more for holes, were 0.5 eV too low on average. About a fifth of the library was added after this comparison: most of its magnets, ordered alloys and semimetals, every crystal of over 24 atoms, and those with Pr, Nd or a noble gas. Eleven electron barriers with those metals, seven of them Cr's, were then 0.77 eV off, or 0.43 without Cr on BN, which was 2.2 eV too low. Three more were stopped unfinished.", "properties": {"electron barrier": {"bar": "missed, with an error in a change of substrate of 0.63 eV, against a bar of 0.40 and 1.31 for predicting no change", "least_change_taken_as_resolved": "0.65 eV"}, "hole barrier": {"bar": "missed, with an error in a change of substrate of 0.80 eV, against a bar of 0.40 and 1.71 for predicting no change", "least_change_taken_as_resolved": "0.8 eV"}}, "failed": {"a barrier's change between two metals on one substrate": "an error of 0.44 eV, against a bar of 0.40 and 0.38 for predicting no change", "work of separation": "an error in a change of 1.04 J/m², against a bar of 0.45 and 0.54 for predicting no change"}}, "warnings": ["Nothing tests whether the two crystals would react, or whether this interface could be grown. Other faces, endings or oxygen contents can give very different values."], "caution": "Some of these results are doubtful; see the notes after them.", "substrate": {"formula": "BaZnO2", "space_group": "P3_121", "lattice_lengths_A": [5.863, 5.863, 6.701], "face": "(10-10)", "cells_in_the_ending": 1, "outer_planes_before_relaxing": "O, BaZn at 0.6 Å, O at 1.3 Å, BaO at 2.3 Å", "hse06_gap_eV": 3.98, "r2scan_rvv10_gap_without_spin_orbit_coupling_eV": 2.82, "spin_orbit_coupling_included": true, "bare_ionisation_energy_eV": 5.36, "bare_electron_affinity_eV": 1.38}, "film": {"formula": "PtSi", "space_group": "Pnma", "lattice_lengths_A": [5.611, 3.606, 5.932], "face": "(011)", "cells_in_the_ending": 1, "outer_planes_before_relaxing": "Si₂, Pt₂ at 0.9 Å, Pt₂ at 1.2 Å, Si₂ at 2.1 Å", "note": "The lattice lengths are the unstrained crystal's, and the bare levels the strained film's.", "bare_work_function_eV": 5.0}, "fit": "1 cell of PtSi(011) on 1 of BaZnO₂(10-10), with [100] along [1-210], in 39.3 Å² and 80 atoms; the film is strained by +4.5% and −3.5% in the plane and −0.5% along its normal", "values": {"electron_barrier_eV": 0.62, "hole_barrier_eV": 3.36, "work_of_separation_J_per_m2": 2.58, "shortest_distance_across_A": 1.65, "interface_dipole_eV": 2.99}, "standard_errors": {}, "definitions": {"electron_barrier_eV": "The substrate's conduction edge less the Fermi level.", "hole_barrier_eV": "The Fermi level less the substrate's valence edge.", "work_of_separation_J_per_m2": "The energy to part the interface into two relaxed slabs, with the film still strained.", "shortest_distance_across_A": "The shortest distance between an atom of the substrate and one of the film.", "interface_dipole_eV": "How far joining raises the film's levels against the substrate's, from where a common vacuum level puts them."}, "search": ["the learned potential PET-MAD, with D3's dispersion, relaxed 48 placings of 3 pairs of endings, and has a work of separation of 2.78 J/m² for this one", "BaZnO₂ ends, before relaxing and in one cell of its face, in O, BaZn at 0.6 Å, O at 1.3 Å, BaO at 2.3 Å", "PtSi ends, before relaxing and in one cell of its face, in Si₂, Pt₂ at 0.9 Å, Pt₂ at 1.2 Å, Si₂ at 2.1 Å"], "other_endings": ["in the same DFT with BaZnO₂ ending in BaO, O at 1.1 Å, BaZn at 1.8 Å, O at 2.4 Å, which ranks 0.59 J/m² behind: electron barrier −0.03 eV, hole barrier 4.01 eV, dipole +4.88 eV and work of separation 1.96 J/m² (its joined cell's furthest atom, of O, moved 0.75 Å; less sure, for charge in r²SCAN's own bands and a negative barrier)", "in the same DFT with BaZnO₂ ending in ZnO, ZnO at 0.8 Å, BaO at 1.3 Å, O at 2.3 Å, which ranks 0.59 J/m² behind: electron barrier 2.31 eV, hole barrier 1.67 eV, dipole +0.44 eV and work of separation 1.95 J/m² (its joined cell's furthest atom, of Si, moved 0.43 Å)"], "bonding": "shortest distance across 1.65 Å (Si–O, the film's atom first); contacts within 1.17 times their covalent radii and 0.7 Å of both atoms' shortest: Si–O 5.1 per nm² at 1.65–1.67 Å, Pt–Zn 5.1 per nm² at 2.51–2.68 Å, Pt–Ba 5.1 per nm² at 3.22–3.55 Å, Si–Ba 2.5 per nm² at 3.73 Å", "structure": {"cell_A": [[5.863, 0.0, 0.0], [0.0, 6.701, 0.0], [0.0, 0.0, 44.8]], "symbols": "O Ba Zn O O Zn Ba O O Ba Zn O O Ba Zn O O Zn Ba O O Ba Zn O O Ba Zn O O Zn Ba O O Ba Zn O O Ba Zn O O Zn Ba O O Ba Zn O Si Si Pt Pt Pt Pt Si Si Si Si Pt Pt Pt Pt Si Si Si Si Pt Pt Pt Pt Si Si Si Si Pt Pt Pt Pt Si Si", "substrate_atoms": 48, "positions_from_the_learned_potential_A": [[4.23, 4.74, 6.94], [0.86, 4.15, 6.9], [1.09, 1.0, 7.87], [5.41, 1.94, 7.6], [2.42, 2.29, 8.36], [4.06, 3.29, 8.18], [3.96, 6.57, 8.57], [1.3, 6.04, 8.68], [4.95, 4.14, 9.82], [0.84, 2.34, 10.51], [0.45, 5.52, 10.37], [5.13, 0.28, 11.06], [1.33, 4.75, 11.92], [3.94, 4.47, 12.16], [4.15, 1.12, 12.51], [2.42, 1.96, 12.55], [5.35, 2.51, 13.34], [1.22, 3.35, 13.38], [1.01, 0.0, 13.73], [4.26, 6.42, 13.97], [2.11, 4.19, 14.85], [3.84, 2.23, 15.48], [3.43, 5.58, 15.48], [2.11, 0.28, 16.11], [4.26, 4.75, 16.99], [1.01, 4.47, 17.24], [1.22, 1.12, 17.59], [5.35, 1.96, 17.63], [2.42, 2.51, 18.41], [4.15, 3.35, 18.45], [3.94, 0.0, 18.8], [1.33, 6.42, 19.05], [5.04, 4.19, 19.93], [0.9, 2.23, 20.56], [0.5, 5.58, 20.56], [5.02, 0.26, 21.17], [1.24, 4.8, 22.21], [3.85, 4.64, 22.17], [4.08, 1.19, 22.53], [2.37, 2.05, 22.74], [5.19, 2.7, 23.08], [1.08, 3.27, 23.54], [1.01, 6.7, 24.0], [4.12, 6.64, 24.1], [2.33, 4.88, 25.54], [3.93, 2.53, 25.31], [4.02, 6.07, 25.91], [1.02, 2.24, 25.38], [4.58, 3.49, 37.9], [3.69, 0.13, 37.89], [2.67, 2.15, 37.14], [5.6, 5.5, 37.14], [2.73, 4.89, 36.84], [5.54, 1.54, 36.83], [0.82, 3.53, 36.16], [1.59, 0.18, 36.16], [4.54, 5.12, 35.03], [3.73, 1.77, 35.03], [2.69, 3.77, 34.19], [5.59, 0.42, 34.18], [2.61, 6.56, 33.91], [5.66, 3.21, 33.9], [0.76, 5.22, 33.02], [1.66, 1.86, 33.02], [4.55, 0.15, 32.02], [3.71, 3.48, 32.02], [2.67, 5.51, 31.23], [5.55, 2.15, 31.17], [2.65, 1.57, 30.85], [5.56, 4.96, 30.83], [0.81, 0.23, 29.95], [1.54, 3.61, 30.18], [4.67, 1.76, 28.87], [3.78, 5.14, 28.98], [2.72, 0.38, 28.11], [5.7, 3.84, 28.15], [2.72, 3.1, 28.24], [5.74, 6.59, 27.67], [0.94, 1.97, 27.01], [1.72, 5.04, 27.08]], "relaxed_positions_A": [[4.23, 4.74, 6.94], [0.86, 4.15, 6.9], [1.09, 1.0, 7.87], [5.41, 1.94, 7.6], [2.42, 2.29, 8.36], [4.06, 3.29, 8.18], [3.96, 6.57, 8.57], [1.3, 6.04, 8.68], [4.95, 4.14, 9.82], [0.84, 2.34, 10.51], [0.45, 5.52, 10.37], [5.13, 0.28, 11.06], [1.33, 4.75, 11.92], [3.94, 4.47, 12.16], [4.15, 1.12, 12.51], [2.42, 1.96, 12.55], [5.35, 2.51, 13.34], [1.22, 3.35, 13.38], [1.01, 0.0, 13.73], [4.26, 6.42, 13.97], [2.11, 4.19, 14.85], [3.84, 2.23, 15.48], [3.43, 5.58, 15.48], [2.11, 0.28, 16.11], [4.26, 4.75, 16.99], [1.01, 4.47, 17.24], [1.22, 1.12, 17.59], [5.35, 1.96, 17.63], [2.42, 2.51, 18.41], [4.15, 3.35, 18.45], [3.94, 0.0, 18.8], [1.33, 6.42, 19.05], [5.04, 4.19, 19.93], [0.9, 2.23, 20.56], [0.5, 5.58, 20.56], [5.01, 0.27, 21.13], [1.26, 4.81, 22.19], [3.86, 4.64, 22.19], [4.1, 1.2, 22.52], [2.4, 2.08, 22.7], [5.22, 2.7, 23.06], [1.1, 3.29, 23.54], [1.02, 6.72, 23.99], [4.13, 6.64, 24.07], [2.34, 4.89, 25.53], [3.95, 2.58, 25.31], [4.02, 6.11, 25.91], [1.06, 2.26, 25.36], [4.57, 3.43, 37.93], [3.68, 0.08, 37.92], [2.66, 2.09, 37.17], [5.58, 5.44, 37.17], [2.72, 4.84, 36.87], [5.52, 1.49, 36.86], [0.8, 3.48, 36.19], [1.58, 0.13, 36.19], [4.53, 5.07, 35.06], [3.72, 1.71, 35.06], [2.68, 3.71, 34.22], [5.58, 0.36, 34.21], [2.6, 6.5, 33.94], [5.65, 3.16, 33.93], [0.75, 5.16, 33.05], [1.64, 1.81, 33.05], [4.51, 0.13, 32.04], [3.71, 3.47, 32.04], [2.65, 5.47, 31.23], [5.54, 2.12, 31.17], [2.64, 1.55, 30.86], [5.55, 4.95, 30.83], [0.83, 0.21, 29.96], [1.52, 3.57, 30.19], [4.66, 1.75, 28.87], [3.8, 5.15, 28.96], [2.74, 0.38, 28.06], [5.71, 3.8, 28.13], [2.72, 3.12, 28.24], [5.76, 6.58, 27.66], [0.97, 1.95, 26.98], [1.73, 5.04, 27.08]], "largest_force_eV_per_A": 0.049}, "notes_on_the_results": {"known_limit": "The crystals have begun to react or mix, which the values include, where atoms have lost at least half of their shortest bonds to their own crystal and are bonded to the other: 1 O of BaZnO₂ (from Zn to Si). Against measurements of liquid metals on crystals with a gap, this method's works of separation did worse than predicting no change. They are those of ideal, clean faces, and can be many times the measured ones, above all on diamond, SiC and nitrides.", "warnings": ["The joined cell has rearranged, moving an atom of O in BaZnO₂ by 2.4 Å, and another search could end elsewhere."]}, "run_times": ["structure search with the learned potential PET-MAD and D3 (80 atoms): 189 s on 16 vCPUs (Intel Xeon).", "r²SCAN+rVV10 potentials and edges of a bulk crystal in our DFT code (12 atoms): 10 s on 16 vCPUs (Intel Xeon).", "HSE06 band edges of a bulk crystal in our DFT code (12 atoms): 13 s on 16 vCPUs (AMD EPYC).", "r²SCAN+rVV10 relaxation of a slab in our DFT code, 7 runs (32 to 80 atoms): 42 to 321 s each on 16 vCPUs (AMD EPYC, Intel Xeon).", "r²SCAN+rVV10 single point of a slab in our DFT code, 7 runs (32 to 80 atoms): 28 to 578 s each on 16 vCPUs (AMD EPYC, Intel Xeon)."]}